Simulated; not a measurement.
{"formula": "Sc5Pd9Si7", "space_group": "P-6", "property": "orbital make-up of the electronic states", "method": {"name": "r²SCAN, with Löwdin's projections of the states", "program": "our DFT code", "known_error": "In our tests on 61 crystals, our DFT code and VASP agreed within 0.05 eV on a centre and 1 point on a share nine times in ten, but another choice of orbitals often changes a share by 10 to 60% of itself, and typically moves a centre by 0.1 eV, or by 0.3 for an early metal's d and 0.7 for a metal's p."}, "notes": ["Our DFT code projects the states on free atoms' orbitals, made orthogonal by Löwdin's method, and our own script averages over energy, so counts and shares are approximate.", "A shell's centre is the mean energy of the middle 80% of its filled states, over all its element's atoms, and its marks are the means around their 10% and 90% points. Its count includes its share of the bonds, so a formally empty shell has one too.", "Energies are from the Fermi level, and states are counted down to −12 eV, or −17 for Sc 3d and Si 3p. A shell may have gaps between its marks, so its centre is a mean and needn't be a level. Weight in a distant band can pull a mark far out, and the centre too.", "Densities of states are of both spins, and are converged to about 5%, except beside narrow peaks and in dips. Those at the Fermi level are averaged over about 0.1 eV, so beside a steep edge they take in its tail.", "The rest of the states lies in shells that aren't named, such as most elements' outer s, or in no orbital, as between the atoms. Most metals' empty p shells aren't projected on, so their neighbours' counts and shares take in part of that weight.", "The d shell of Sc is wide enough to take in part of the neighbours' states, so its weight in the filled states and at the Fermi level can be too high."], "structure": {"cell": {"a": 9.937, "c": 3.905}, "sites": [["Sc", "1a", 0, 0, 0], ["Sc", "1d", "1/3", "2/3", 0.5], ["Sc", "3j", 0.4393, 0.2089, 0], ["Pd", "3j", 0.1125, 0.7309, 0], ["Pd", "3k", 0.0267, 0.2637, 0.5], ["Pd", "3k", 0.499, 0.454, 0.5], ["Si", "1f", "2/3", "1/3", 0.5], ["Si", "3j", 0.0944, 0.4775, 0], ["Si", "3k", 0.2367, 0.2148, 0.5]], "relaxed_in": "r²SCAN", "starting_structure": "a guess, made by putting other elements into another crystal's structure, and relaxing or resizing it with learned potentials"}, "values": {"filled_shells": {"Sc 3d": {"electrons_per_atom": 1.9, "centre_eV": -2.25, "lower_mark_eV": -6.5, "upper_mark_eV": -0.4}, "Pd 4d": {"electrons_per_atom": 9.2, "centre_eV": -4.11, "lower_mark_eV": -5.9, "upper_mark_eV": -2.3}, "Si 3p": {"electrons_per_atom": 3.1, "centre_eV": -3.56, "lower_mark_eV": -6.1, "upper_mark_eV": -0.7}}, "states_at_the_fermi_level_per_eV_per_atom": 0.29, "mean_states_per_eV_per_atom_in_ranges_from_the_fermi_level": {"−1.5 to 0 eV": 0.47, "−0.3 to 0 eV": 0.32, "0 to 0.3 eV": 0.32, "0 to 1.5 eV": 0.45}, "shares_at_the_fermi_level_percent": {"Sc 3d": 40, "Si 3p": 33, "Pd 4d": 19, "the rest": 8}, "states_at_the_fermi_level_per_eV_per_atom_of_its_element": {"Sc 3d": 0.48, "Pd 4d": 0.13, "Si 3p": 0.28}}, "ground_state": {"method": "r²SCAN", "program": "our DFT code", "energy_above_hull_meV_per_atom": 0, "magnetic_order": "none"}, "notes_on_the_results": {"notes": ["Within 1.5 eV of the Fermi level the density of states, per eV and atom and averaged over about 0.1 eV, is highest (0.64) at +0.60 eV. It stays above half of that from +0.18 to +1.23 eV. Within 1.5 eV of the Fermi level it is lowest (0.25) at +1.30 eV."]}, "run_times": {"this_property": ["Our DFT code, r²SCAN single point with density of states (21 atoms, 144 k-points, 1,088-point k-mesh for the density of states): 96 s on 16 vCPUs (AMD EPYC)."]}}